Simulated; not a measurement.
{"material": "R-3m LiPb(01-12) on Pmn2₁ AgCd₂GaS₄(100)", "family": "metals on semiconductors and insulators", "design": {"substrate": "AgCd2GaS4", "film": "LiPb", "fit": 1}, "method": "One abrupt interface between two stoichiometric slabs in vacuum, at 0 K, with the film strained to the substrate. Indices are on the axes of each space group's standard setting. Each crystal was relaxed beforehand in r²SCAN+rVV10 in VASP. The learned potential PET-MAD ranked its faces and endings, and with D3 chose the arrangement, and but for magnetic metals and some other magnets set the film's thinning and inner displacements and each slab's far face, which DFT holds as they are. r²SCAN+rVV10 in our DFT code (PAW, 480 eV, dipole correction) relaxed up to 6 Å on each side of the interface, and the same atoms of each slab alone, for up to three pairs of endings. The values are those of the pair with the highest work of separation less the cost of its two cuts, which is the potential's less what the bare slabs gain in DFT. Band edges are those of the unstrained bulk crystals in HSE06, plus any spin–orbit shift from r²SCAN in VASP, lined up by the atoms' potentials in each slab's middle, and followed to the interface along any field there.", "check_against_measurements": {"summary": "The barriers were compared with published measurements on 249 pairs, whatever face was measured and with a pair's two barriers related by its measured gap, and were 0.45 eV off for electrons and 0.53 for holes (root mean square), with the largest misses on wide gaps. Their differences between two substrates under one metal beat predicting none, though for electrons only narrowly without the gaps of over 5 eV, but those between two metals on one substrate didn't: they were 0.44 eV off against 0.38, though 70% of those measured at 0.2 eV or more had the right sign. The works were compared with those of 62 pairs, mostly from liquid drops on ceramics or glass and then raised by 28% (the median by which the solid metals' calculated surface energies exceed their liquids' measured surface tensions), and were 0.76 J/m² too high on average, most of all on nitrides, SiC and diamond, and their differences were worse than predicting none (1.04 against 0.54 J/m²). The dipole is unchecked. Where two metals' barriers were calculated to differ by 0.65 eV or more, the measured difference was typically a third of that, so a ranking of metals is the calculation's, and may not hold in real contacts. The 25 electron barriers that were calculated at 0.6 eV or less, with 1.5 eV or more for holes, were 0.5 eV too low on average. About a fifth of the library was added after this comparison: most of its magnets, ordered alloys and semimetals, every crystal of over 24 atoms, and those with Pr, Nd or a noble gas. Eleven electron barriers with those metals, seven of them Cr's, were then 0.77 eV off, or 0.43 without Cr on BN, which was 2.2 eV too low. Three more were stopped unfinished.", "properties": {"electron barrier": {"bar": "missed, with an error in a change of substrate of 0.63 eV, against a bar of 0.40 and 1.31 for predicting no change", "least_change_taken_as_resolved": "0.65 eV"}, "hole barrier": {"bar": "missed, with an error in a change of substrate of 0.80 eV, against a bar of 0.40 and 1.71 for predicting no change", "least_change_taken_as_resolved": "0.8 eV"}}, "failed": {"a barrier's change between two metals on one substrate": "an error of 0.44 eV, against a bar of 0.40 and 0.38 for predicting no change", "work of separation": "an error in a change of 1.04 J/m², against a bar of 0.45 and 0.54 for predicting no change"}}, "known_limit": "Against measurements of liquid metals on crystals with a gap, this method's works of separation did worse than predicting no change. They are those of ideal, clean faces, and can be many times the measured ones, above all on diamond, SiC and nitrides.", "warnings": ["Nothing tests how far the two crystals would react in time, or whether this interface could be grown. Other faces, endings or oxygen contents can give very different values."], "caution": "Some of these results are doubtful; see the notes after them.", "substrate": {"formula": "AgCd2GaS4", "space_group": "Pmn2_1", "lattice_lengths_A": [8.135, 6.902, 6.609], "face": "(100)", "cells_in_the_ending": 1, "outer_planes_before_relaxing": "AgGaS₂, Cd₂S₂ at 2.0 Å", "on_the_relaxed_bare_face": "each element's outermost atom lies at a depth of 0.0 Å for S, 0.7 Å for Ag, 0.7 Å for Ga and 2.1 Å for Cd", "hse06_gap_eV": 2.23, "r2scan_rvv10_gap_without_spin_orbit_coupling_eV": 1.56, "spin_orbit_coupling_included": true, "bare_ionisation_energy_eV": 6.6, "bare_electron_affinity_eV": 4.38}, "film": {"formula": "LiPb", "space_group": "R-3m", "lattice_lengths_A": [4.973, 4.973, 6.115], "face": "(01-12)", "cells_in_the_ending": 1, "outer_planes_before_relaxing": "LiPb, LiPb at 2.5 Å", "on_the_relaxed_bare_face": "each element's outermost atom lies at a depth of 0.0 Å for Li and 0.0 Å for Pb", "note": "The lattice lengths are the unstrained crystal's, and the bare levels the strained film's.", "bare_work_function_eV": 3.79}, "fit": "8 cells of LiPb(01-12) on 3 of AgCd₂GaS₄(100), with [01-1-1] along [010], in 136.9 Å² and 224 atoms; the film is strained by −0.3% and −2.0% in the plane and +1.5% along its normal", "values": {"electron_barrier_eV": 0.21, "hole_barrier_eV": 2.01, "work_of_separation_J_per_m2": 0.74, "shortest_distance_across_A": 2.39, "interface_dipole_eV": -0.8}, "standard_errors": {"electron_barrier_eV": 0.2, "hole_barrier_eV": 0.2, "interface_dipole_eV": 0.2}, "definitions": {"electron_barrier_eV": "The substrate's conduction edge less the Fermi level.", "hole_barrier_eV": "The Fermi level less the substrate's valence edge.", "work_of_separation_J_per_m2": "The energy to part the interface into two relaxed slabs, with the film still strained.", "shortest_distance_across_A": "The shortest distance between an atom of the substrate and one of the film.", "interface_dipole_eV": "How far joining raises the film's levels against the substrate's, from where a common vacuum level puts them.", "standard_errors": "Rough allowances for tied endings, a field in a slab, charge in r²SCAN's bands or a semimetal's gap on the k-mesh. They aren't statistical, and leave out the method's own error."}, "search": ["the learned potential PET-MAD, with D3's dispersion, relaxed 32 placings of 2 pairs of endings, and has a work of separation of 0.83 J/m² for this one", "AgCd₂GaS₄ ends, before relaxing and in one cell of its face, in AgGaS₂, Cd₂S₂ at 2.0 Å", "LiPb ends, before relaxing and in one cell of its face, in LiPb, LiPb at 2.5 Å"], "other_endings": [], "bonding": "shortest distance across 2.39 Å (Li–S, the film's atom first); contacts within 1.17 times their covalent radii and 0.7 Å of both atoms' shortest: Li–S 8.0 per nm² at 2.39–2.63 Å, Li–Ag 3.7 per nm² at 2.68–2.93 Å, Li–Ga 1.5 per nm² at 2.75–2.77 Å, Pb–Ga 2.2 per nm² at 2.76–2.80 Å, Pb–S 1.5 per nm² at 2.86–2.90 Å, Pb–Ag 2.9 per nm² at 2.86–3.12 Å", "structure": {"cell_A": [[0.0, 6.902, 0.0], [-19.827, 0.0, 0.0], [0.0, 0.0, 50.4]], "symbols": "S Cd Cd S Ag Ga S S S Cd Cd S Ag Ga S S S Cd Cd S Ag Ga S S S Cd Cd S Ag Ga S S S Cd Cd S Ag Ga S S S Cd Cd S Ag Ga S S S Cd Cd S Ag Ga S S S Cd Cd S Ag Ga S S S Cd Cd S Ag Ga S S S Cd Cd S Ag Ga S S S Cd Cd S Ag Ga S S S Cd Cd S Ag Ga S S S Cd Cd S Ag Ga S S S Cd Cd S Ag Ga S S S Cd Cd S Ag Ga S S S Cd Cd S Ag Ga S S S Cd Cd S Ag Ga S S S Cd Cd S Ag Ga S S Li Pb Li Pb Li Pb Li Pb Li Pb Li Pb Li Pb Li Pb Li Pb Li Pb Li Pb Li Pb Li Pb Li Pb Li Pb Li Pb Li Pb Li Pb Li Pb Li Pb Li Pb Li Pb Li Pb Li Pb Li Pb Li Pb Li Pb Li Pb Li Pb Li Pb Li Pb Li Pb Li Pb Li Pb Li Pb Li Pb Li Pb Li Pb Li Pb Li Pb", "substrate_atoms": 144, "positions_from_the_learned_potential_A": [[-10.53, 4.9, 7.59], [-9.68, 2.83, 8.52], [-12.76, 4.5, 8.44], [-7.28, 2.27, 8.15], [-9.98, 5.63, 9.93], [-13.17, 1.25, 10.03], [-7.38, 6.01, 10.04], [-10.88, 1.21, 10.03], [-7.33, 2.26, 11.94], [-13.18, 4.69, 12.05], [-9.87, 2.22, 12.11], [-10.64, 4.65, 12.2], [-13.21, 1.11, 14.11], [-9.9, 5.69, 14.11], [-10.68, 0.93, 14.11], [-7.63, 5.68, 14.11], [-10.65, 4.67, 16.0], [-9.88, 2.24, 16.12], [-13.19, 4.66, 16.16], [-7.35, 2.24, 16.28], [-9.91, 5.79, 18.17], [-13.21, 1.21, 18.17], [-7.37, 5.97, 18.17], [-10.93, 1.23, 18.17], [-7.35, 2.24, 20.07], [-13.19, 4.66, 20.18], [-9.88, 2.24, 20.23], [-10.65, 4.67, 20.34], [-13.21, 1.11, 22.24], [-9.9, 5.69, 22.24], [-10.68, 0.93, 22.24], [-7.63, 5.68, 22.24], [-10.65, 4.67, 24.14], [-9.88, 2.24, 24.25], [-13.19, 4.66, 24.3], [-7.35, 2.24, 24.41], [-10.02, 5.61, 26.45], [-13.21, 1.22, 26.3], [-7.45, 6.0, 26.27], [-10.93, 1.12, 26.26], [-7.31, 2.36, 28.1], [-13.19, 4.69, 28.39], [-9.8, 2.13, 28.21], [-10.62, 4.5, 28.74], [-13.15, 0.75, 30.21], [-9.56, 5.65, 30.47], [-10.56, 0.83, 30.29], [-7.24, 5.68, 30.34], [-3.92, 4.9, 7.59], [-3.07, 2.83, 8.52], [-6.15, 4.5, 8.44], [-0.67, 2.27, 8.15], [-3.38, 5.63, 9.93], [-6.56, 1.25, 10.03], [-0.77, 6.01, 10.04], [-4.27, 1.21, 10.03], [-0.72, 2.26, 11.94], [-6.58, 4.69, 12.05], [-3.26, 2.22, 12.11], [-4.03, 4.65, 12.2], [-6.6, 1.11, 14.11], [-3.29, 5.69, 14.11], [-4.07, 0.93, 14.11], [-1.02, 5.68, 14.11], [-4.04, 4.67, 16.0], [-3.27, 2.24, 16.12], [-6.58, 4.66, 16.16], [-0.74, 2.24, 16.28], [-3.3, 5.79, 18.17], [-6.6, 1.21, 18.17], [-0.76, 5.97, 18.17], [-4.32, 1.23, 18.17], [-0.74, 2.24, 20.07], [-6.58, 4.66, 20.18], [-3.27, 2.24, 20.23], [-4.04, 4.67, 20.34], [-6.6, 1.11, 22.24], [-3.29, 5.69, 22.24], [-4.07, 0.93, 22.24], [-1.02, 5.68, 22.24], [-4.04, 4.67, 24.14], [-3.27, 2.24, 24.25], [-6.58, 4.66, 24.3], [-0.74, 2.24, 24.41], [-3.25, 5.84, 26.2], [-6.58, 1.2, 26.26], [-0.73, 6.01, 26.29], [-4.32, 1.23, 26.32], [-0.76, 2.3, 28.24], [-6.41, 4.76, 28.15], [-3.32, 2.23, 28.39], [-3.92, 4.68, 28.4], [-6.81, 1.39, 30.33], [-3.37, 5.69, 30.38], [-4.2, 0.97, 30.41], [-1.04, 5.78, 30.4], [-17.14, 4.9, 7.59], [-16.29, 2.83, 8.52], [-19.37, 4.5, 8.44], [-13.89, 2.27, 8.15], [-16.59, 5.63, 9.93], [-19.78, 1.25, 10.03], [-13.99, 6.01, 10.04], [-17.49, 1.21, 10.03], [-13.94, 2.26, 11.94], [-19.79, 4.69, 12.05], [-16.48, 2.22, 12.11], [-17.25, 4.65, 12.2], [-19.82, 1.11, 14.11], [-16.51, 5.69, 14.11], [-17.29, 0.93, 14.11], [-14.24, 5.68, 14.11], [-17.26, 4.67, 16.0], [-16.49, 2.24, 16.12], [-19.8, 4.66, 16.16], [-13.96, 2.24, 16.28], [-16.51, 5.79, 18.17], [-19.82, 1.21, 18.17], [-13.98, 5.97, 18.17], [-17.54, 1.23, 18.17], [-13.96, 2.24, 20.07], [-19.8, 4.66, 20.18], [-16.49, 2.24, 20.23], [-17.26, 4.67, 20.34], [-19.82, 1.11, 22.24], [-16.51, 5.69, 22.24], [-17.29, 0.93, 22.24], [-14.24, 5.68, 22.24], [-17.26, 4.67, 24.14], [-16.49, 2.24, 24.25], [-19.8, 4.66, 24.3], [-13.96, 2.24, 24.41], [-16.47, 5.93, 26.16], [-19.81, 1.26, 26.32], [-13.94, 5.95, 26.36], [-17.53, 1.33, 26.37], [-13.91, 2.22, 28.24], [-0.01, 4.74, 28.33], [-16.5, 2.41, 28.37], [-17.31, 4.83, 28.37], [-0.59, 1.43, 30.63], [-16.79, 5.75, 30.38], [-16.75, 1.22, 30.6], [-14.44, 5.36, 30.52], [-0.82, 3.36, 42.81], [-18.17, 5.08, 42.8], [-18.16, 3.35, 40.24], [-0.81, 5.08, 40.34], [-0.81, 3.35, 37.78], [-18.16, 5.07, 37.78], [-18.07, 3.37, 35.35], [-0.88, 4.98, 35.32], [-0.75, 3.88, 31.74], [-17.97, 5.0, 32.78], [-15.69, 3.36, 42.81], [-13.21, 5.08, 42.8], [-13.21, 3.35, 40.24], [-15.68, 5.08, 40.34], [-15.68, 3.35, 37.78], [-13.21, 5.07, 37.78], [-13.35, 3.43, 35.44], [-15.66, 5.13, 34.94], [-15.4, 3.2, 31.5], [-12.65, 4.9, 32.87], [-10.73, 3.36, 42.81], [-8.26, 5.08, 42.8], [-8.25, 3.35, 40.24], [-10.73, 5.08, 40.34], [-10.73, 3.35, 37.78], [-8.25, 5.07, 37.78], [-8.29, 3.32, 35.41], [-10.82, 5.11, 35.51], [-10.98, 3.13, 30.97], [-8.98, 4.75, 33.02], [-5.78, 3.36, 42.81], [-3.3, 5.08, 42.8], [-3.29, 3.35, 40.24], [-5.77, 5.08, 40.34], [-5.77, 3.35, 37.78], [-3.29, 5.07, 37.78], [-3.44, 3.27, 35.39], [-5.88, 5.13, 35.12], [-6.25, 3.83, 31.59], [-3.55, 4.78, 32.97], [-0.82, 6.81, 42.81], [-18.17, 1.63, 42.8], [-18.16, 6.8, 40.24], [-0.81, 1.63, 40.34], [-0.81, 6.8, 37.78], [-18.16, 1.62, 37.78], [-18.18, 6.82, 35.17], [-0.78, 1.65, 35.42], [-0.76, 6.52, 32.73], [-18.54, 1.85, 32.77], [-15.69, 6.81, 42.81], [-13.21, 1.63, 42.8], [-13.21, 6.8, 40.24], [-15.68, 1.63, 40.34], [-15.68, 6.8, 37.78], [-13.21, 1.62, 37.78], [-13.24, 6.77, 35.23], [-15.66, 1.61, 35.13], [-15.26, 0.08, 32.25], [-13.18, 1.88, 33.01], [-10.73, 6.81, 42.81], [-8.26, 1.63, 42.8], [-8.25, 6.8, 40.24], [-10.73, 1.63, 40.34], [-10.73, 6.8, 37.78], [-8.25, 1.62, 37.78], [-8.4, 6.82, 35.18], [-10.85, 1.73, 35.22], [-10.75, 0.24, 32.62], [-8.14, 1.73, 32.84], [-5.78, 6.81, 42.81], [-3.3, 1.63, 42.8], [-3.29, 6.8, 40.24], [-5.77, 1.63, 40.34], [-5.77, 6.8, 37.78], [-3.29, 1.62, 37.78], [-3.32, 6.87, 35.13], [-5.88, 1.61, 35.08], [-5.69, 6.76, 32.13], [-2.72, 1.82, 32.72]], "relaxed_positions_A": [[-10.53, 4.9, 7.59], [-9.68, 2.83, 8.52], [-12.76, 4.5, 8.44], [-7.28, 2.27, 8.15], [-9.98, 5.63, 9.93], [-13.17, 1.25, 10.03], [-7.38, 6.01, 10.04], [-10.88, 1.21, 10.03], [-7.33, 2.26, 11.94], [-13.18, 4.69, 12.05], [-9.87, 2.22, 12.11], [-10.64, 4.65, 12.2], [-13.21, 1.11, 14.11], [-9.9, 5.69, 14.11], [-10.68, 0.93, 14.11], [-7.63, 5.68, 14.11], [-10.65, 4.67, 16.0], [-9.88, 2.24, 16.12], [-13.19, 4.66, 16.16], [-7.35, 2.24, 16.28], [-9.91, 5.79, 18.17], [-13.21, 1.21, 18.17], [-7.37, 5.97, 18.17], [-10.93, 1.23, 18.17], [-7.35, 2.24, 20.07], [-13.19, 4.66, 20.18], [-9.88, 2.24, 20.23], [-10.65, 4.67, 20.34], [-13.21, 1.11, 22.24], [-9.9, 5.69, 22.24], [-10.68, 0.93, 22.24], [-7.63, 5.68, 22.24], [-10.65, 4.67, 24.14], [-9.88, 2.24, 24.25], [-13.19, 4.66, 24.3], [-7.35, 2.24, 24.41], [-10.02, 5.59, 26.51], [-13.21, 1.21, 26.31], [-7.46, 5.99, 26.25], [-10.93, 1.09, 26.23], [-7.34, 2.35, 28.07], [-13.16, 4.69, 28.42], [-9.84, 2.11, 28.22], [-10.62, 4.48, 28.77], [-13.22, 0.69, 30.28], [-9.56, 5.63, 30.56], [-10.63, 0.77, 30.22], [-7.23, 5.62, 30.32], [-3.92, 4.9, 7.59], [-3.07, 2.83, 8.52], [-6.15, 4.5, 8.44], [-0.67, 2.27, 8.15], [-3.38, 5.63, 9.93], [-6.56, 1.25, 10.03], [-0.77, 6.01, 10.04], [-4.27, 1.21, 10.03], [-0.72, 2.26, 11.94], [-6.58, 4.69, 12.05], [-3.26, 2.22, 12.11], [-4.03, 4.65, 12.2], [-6.6, 1.11, 14.11], [-3.29, 5.69, 14.11], [-4.07, 0.93, 14.11], [-1.02, 5.68, 14.11], [-4.04, 4.67, 16.0], [-3.27, 2.24, 16.12], [-6.58, 4.66, 16.16], [-0.74, 2.24, 16.28], [-3.3, 5.79, 18.17], [-6.6, 1.21, 18.17], [-0.76, 5.97, 18.17], [-4.32, 1.23, 18.17], [-0.74, 2.24, 20.07], [-6.58, 4.66, 20.18], [-3.27, 2.24, 20.23], [-4.04, 4.67, 20.34], [-6.6, 1.11, 22.24], [-3.29, 5.69, 22.24], [-4.07, 0.93, 22.24], [-1.02, 5.68, 22.24], [-4.04, 4.67, 24.14], [-3.27, 2.24, 24.25], [-6.58, 4.66, 24.3], [-0.74, 2.24, 24.41], [-3.29, 5.81, 26.27], [-6.59, 1.19, 26.27], [-0.76, 6.01, 26.27], [-4.32, 1.23, 26.3], [-0.75, 2.25, 28.25], [-6.41, 4.74, 28.14], [-3.3, 2.2, 28.4], [-3.93, 4.65, 28.45], [-7.0, 1.33, 30.33], [-3.38, 5.73, 30.42], [-4.32, 0.96, 30.32], [-1.06, 5.78, 30.4], [-17.14, 4.9, 7.59], [-16.29, 2.83, 8.52], [-19.37, 4.5, 8.44], [-13.89, 2.27, 8.15], [-16.59, 5.63, 9.93], [-19.78, 1.25, 10.03], [-13.99, 6.01, 10.04], [-17.49, 1.21, 10.03], [-13.94, 2.26, 11.94], [-19.79, 4.69, 12.05], [-16.48, 2.22, 12.11], [-17.25, 4.65, 12.2], [-19.82, 1.11, 14.11], [-16.51, 5.69, 14.11], [-17.29, 0.93, 14.11], [-14.24, 5.68, 14.11], [-17.26, 4.67, 16.0], [-16.49, 2.24, 16.12], [-19.8, 4.66, 16.16], [-13.96, 2.24, 16.28], [-16.51, 5.79, 18.17], [-19.82, 1.21, 18.17], [-13.98, 5.97, 18.17], [-17.54, 1.23, 18.17], [-13.96, 2.24, 20.07], [-19.8, 4.66, 20.18], [-16.49, 2.24, 20.23], [-17.26, 4.67, 20.34], [-19.82, 1.11, 22.24], [-16.51, 5.69, 22.24], [-17.29, 0.93, 22.24], [-14.24, 5.68, 22.24], [-17.26, 4.67, 24.14], [-16.49, 2.24, 24.25], [-19.8, 4.66, 24.3], [-13.96, 2.24, 24.41], [-16.47, 5.88, 26.24], [-19.82, 1.25, 26.33], [-13.94, 5.94, 26.36], [-17.54, 1.3, 26.34], [-13.91, 2.21, 28.22], [-0.1, 4.72, 28.32], [-16.49, 2.43, 28.34], [-17.41, 4.81, 28.37], [-0.6, 1.43, 30.7], [-16.86, 5.74, 30.39], [-16.7, 1.19, 30.53], [-14.56, 5.25, 30.47], [-0.73, 3.4, 42.89], [-18.08, 5.12, 42.87], [-18.07, 3.39, 40.32], [-0.72, 5.12, 40.41], [-0.72, 3.39, 37.85], [-18.07, 5.11, 37.85], [-18.09, 3.4, 35.39], [-0.81, 5.12, 35.42], [-0.77, 3.87, 31.82], [-18.04, 5.01, 32.82], [-15.6, 3.4, 42.89], [-13.12, 5.12, 42.87], [-13.12, 3.39, 40.32], [-15.59, 5.12, 40.41], [-15.59, 3.39, 37.85], [-13.12, 5.11, 37.85], [-13.33, 3.41, 35.5], [-15.66, 5.15, 34.95], [-15.36, 3.13, 31.5], [-12.89, 4.93, 32.96], [-10.64, 3.4, 42.89], [-8.17, 5.12, 42.87], [-8.16, 3.39, 40.32], [-10.64, 5.12, 40.41], [-10.64, 3.39, 37.85], [-8.16, 5.11, 37.85], [-8.17, 3.31, 35.51], [-10.78, 5.23, 35.44], [-10.91, 3.04, 31.11], [-8.78, 4.75, 33.1], [-5.69, 3.4, 42.89], [-3.21, 5.12, 42.87], [-3.2, 3.39, 40.32], [-5.68, 5.12, 40.41], [-5.68, 3.39, 37.85], [-3.2, 5.11, 37.85], [-3.38, 3.35, 35.49], [-5.85, 5.19, 35.0], [-6.22, 3.76, 31.64], [-3.42, 4.81, 33.02], [-0.73, 6.85, 42.89], [-18.08, 1.67, 42.87], [-18.07, 6.84, 40.32], [-0.72, 1.67, 40.41], [-0.72, 6.84, 37.85], [-18.07, 1.66, 37.85], [-18.14, 6.86, 35.21], [-0.78, 1.6, 35.43], [-0.75, 6.6, 32.76], [-18.41, 1.83, 32.73], [-15.6, 6.85, 42.89], [-13.12, 1.67, 42.87], [-13.12, 6.84, 40.32], [-15.59, 1.67, 40.41], [-15.59, 6.84, 37.85], [-13.12, 1.66, 37.85], [-13.27, 6.84, 35.3], [-15.69, 1.66, 35.03], [-15.25, 0.02, 32.28], [-13.12, 1.84, 33.02], [-10.64, 6.85, 42.89], [-8.17, 1.67, 42.87], [-8.16, 6.84, 40.32], [-10.64, 1.67, 40.41], [-10.64, 6.84, 37.85], [-8.16, 1.66, 37.85], [-8.31, 6.87, 35.32], [-10.76, 1.77, 35.23], [-10.81, 0.13, 32.59], [-8.24, 1.65, 32.89], [-5.69, 6.85, 42.89], [-3.21, 1.67, 42.87], [-3.2, 6.84, 40.32], [-5.68, 1.67, 40.41], [-5.68, 6.84, 37.85], [-3.2, 1.66, 37.85], [-3.33, 6.87, 35.23], [-5.76, 1.67, 34.91], [-5.73, 6.74, 32.16], [-2.94, 1.77, 32.74]], "largest_force_eV_per_A": 0.059}, "notes_on_the_results": {"warnings": ["The Fermi level has reached r²SCAN's own conduction band, whose carriers hold it back, so the barriers are less sure. The edges are read just behind the relaxed atoms.", "The joined cell has rearranged, moving an atom of Li in LiPb by 1.7 Å, and another search could end elsewhere."]}, "run_times": ["structure search with the learned potential PET-MAD and D3 (224 atoms): 419 s on 16 vCPUs (AMD EPYC).", "r²SCAN+rVV10 potentials and edges of a bulk crystal in our DFT code (16 atoms): 10 s on 16 vCPUs (AMD EPYC).", "HSE06 band edges of a bulk crystal in our DFT code (16 atoms): 14 s on 16 vCPUs (AMD EPYC).", "r²SCAN+rVV10 relaxation of a slab in our DFT code, 3 runs (80 to 224 atoms): 111 to 2,150 s each on 16 vCPUs (Intel Xeon).", "r²SCAN+rVV10 single point of a slab in our DFT code (224 atoms): 482 s on 60 vCPUs (Intel Xeon).", "r²SCAN+rVV10 single point of a slab in our DFT code, 2 runs (80 to 144 atoms): 157 to 581 s each on 16 vCPUs (Intel Xeon)."]}